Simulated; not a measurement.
{"reaction": "Pt(CH3)3Cp + AlCl3 → Pt(CH3)3Cl + AlCpCl2", "what": "Exchange of ligands in the gas: Cp on Pt changes places with Cl on the Al of AlCl3.", "abbreviations": {"Cp": "cyclopentadienyl, C5H5"}, "about": "One reaction of two uncharged molecules in the gas. The first is a precursor for atomic layer or chemical vapour deposition, a fragment of one or the product of its earlier exchanges, and the other a co-reactant, etchant, by-product or radical that it may meet. Such reactions run where doses overlap, and are only analogues of those on a surface. The reaction was listed by rule, so the same pair may react faster in another way, and its molecules may never have been made. Each is taken as a monomer, though some, such as BH3 and many of Al's, dimerise. Formulas show which atoms are joined, and no multiple bonds.", "method": {"program": "PySCF 2.15.1, in Gaussian basis sets with density fitting. Elements beyond Kr have scalar-relativistic core potentials, and lighter ones no relativity.", "search": "The learned potential OrbMol-v2 searched each molecule's shapes, conformers and spins. It sought the path from random guesses with the bonds half made, and by drawing the free molecules together, and followed each saddle down on both sides. Isomers of one complex are taken to interconvert freely.", "structures": "The lowest few forms of each molecule and the lowest path's saddles were relaxed in ωB97X-D3(BJ), in def2-TZVP with def2-SVP on C and H. So were that path's intermediates, and the reactants' complex and the deepest one where the potential binds them by over 34 kJ/mol, in one whole spin. That functional also gave the harmonic vibrations (by finite differences), the dipoles, the Mayer bond orders and the Hirshfeld charges, whose free atoms are spherical, spin-restricted Hartree–Fock ones.", "energies": "Single points on those structures in def2-TZVPD, with no counterpoise correction. ωB97M-V is the main method, and each molecule has the spin that is lowest in it. Open shells are unrestricted, and so is a singlet saddle, pair's complex or molecule with a partly filled d shell, where ωB97X-D3(BJ) finds that lower. Those states were tested for stability only in that functional, from which the others start. The d⁰ molecules of Cr, Ru and Os were tested too, unless a doubt says otherwise, but are taken as open shells only where all four functionals prefer that by 8 kJ/mol or more, since exact exchange favours it. Other singlet molecules are restricted and untested. r²SCAN has no exact exchange, and usually puts barriers too low. Spin–orbit coupling is left out, but for the levels of free O, OH and halogen atoms, which are from separate first-order PBE0 runs in our DFT code.", "thermal_terms": "Ideal gases at 1 bar, of rigid rotors with unscaled harmonic vibrations, each in one conformer. The entropy of modes under about 100 cm⁻¹ is damped by Grimme's formula. All the methods share these terms.", "rates": "Transition-state theory from the free reactants over each saddle, with Eckart's tunnelling. That is in series with their meeting, as hard spheres 5 Å across, and with the products' parting, by detailed balance with such a meeting (or for a single product, with its falling apart at kT/h). They're forward rates, in the limit of high pressure, with any complex in a steady state. An error of 10 kJ/mol changes one eightfold at 300 °C. The shared entropies' error can be tenfold too, and isn't in the spread."}, "known_errors": ["Against measurements on small molecules, ωB97M-V missed three of our five marks. Its reaction enthalpies are off by 7 kJ/mol on average (8%) in 27 cases with no transition metal, which passed, and by 20 (24%) in 14 with one, which missed. Its 16 rates of abstraction are off threefold on average, which passed. Its 12 other rates are off twentyfold, and their changes between like cases by 106%, which missed. The worst are its only two of transition metals: Ti(NMe2)4 with NH3 is ten million times too slow, for no known reason, and Fe(CO)4 with H2, which changes spin, 20,000 times too fast. Its 20 activation energies are off by 7 kJ/mol (42%), which missed. In that order CCSD(T), which lacks that Ti case, is off by 6%, 16%, elevenfold, eightfold and 21%. Four more cases have no calculated rate. Nearly all the rates are of silanes and germanes, and none is of Mo, W, Ru, Rh or Ir, nor of an exchange between centres, a silylation, an addition to an oxo or a transfer of O.", "In 47 random cases with a rate, most of them small, a separate search from other random starts gave one over ten times higher in 1 (2%), by 300,000 times, and over ten times lower in 2.", "DFT refines only the potential's lowest saddle for a stage, unless that fails. "], "molecules": {"Pt(CH3)3Cp": {"spin": "singlet", "reacting_bonds": ["Pt–C 2.32 Å, order 0.29; summed over that group's 5 donor atoms, 1.37"], "charges_e": ["Pt +0.49"], "dipole_D": 1.34, "symmetry_number": 1}, "AlCl3": {"spin": "singlet", "reacting_bonds": ["Al–Cl 2.07 Å, order 1.27"], "charges_e": ["Al +0.54"], "dipole_D": 0.0, "symmetry_number": 6}, "Pt(CH3)3Cl": {"spin": "singlet", "reacting_bonds": ["Pt–Cl 2.33 Å, order 0.75"], "charges_e": ["Pt +0.52"], "dipole_D": 4.31, "symmetry_number": 1}, "AlCpCl2": {"spin": "singlet", "reacting_bonds": ["Al–C 2.19 Å, order 0.47; summed over that group's 5 donor atoms, 2.18"], "charges_e": ["Al +0.46"], "dipole_D": 4.17, "symmetry_number": 1}}, "reaction_enthalpy_at_298_K_kJ_mol": {"ωB97M-V": 98.8, "PW6B95-D3(BJ)": 84.3, "PBE0-D3(BJ)": 85.5, "r²SCAN-D4": 83.8, "range": "15.0 kJ/mol, 17% of their mean size", "signs": "agree"}, "of_which_zero_point_kJ_mol": -1.0, "reaction_entropy_at_298_K_J_mol_K": 29.4, "ωB97M-V_reaction_free_energy_at_1_bar_kJ_mol": {"100 °C": 88.1, "200 °C": 85.5, "300 °C": 83.1, "400 °C": 80.6}, "paths": [{"whole_spin": "singlet", "tries": 64, "path": "The lowest found. A lower one may exist.", "stages": [{"saddle_between": "the reactants' complex and an intermediate with both the old and the new bonds, by descents in DFT", "imaginary_mode_cm-1": "78i", "enthalpy_over_the_free_reactants_at_298_K_kJ_mol": {"ωB97M-V": -14.4, "PBE0-D3(BJ)": -22.1, "r²SCAN-D4": -25.1, "range": "10.7 kJ/mol, 52% of their mean size", "signs": "agree"}, "of_which_zero_point_kJ_mol": 3.9, "entropy_at_298_K_J_mol_K": -194.7, "parting": ["Pt–C 2.37 Å, order 0.24; summed over that group's 5 donor atoms, 0.87", "Al–Cl 2.12 Å, order 1.03"], "forming": ["Pt–Cl 3.33 Å, order 0.13", "Al–C 2.11 Å, order 0.55"], "charge_on_the_first_reactants_atoms_e": 0.37, "structure_Å": "Pt 0.00 0.00 0.00; C 0.98 0.62 1.67; H 1.39 1.63 1.56; H 1.79 -0.08 1.92; H 0.23 0.63 2.47; C 1.03 1.43 -1.00; H 2.10 1.45 -0.73; H 0.91 1.24 -2.07; H 0.57 2.40 -0.74; C 1.58 -1.19 -0.41; H 1.45 -2.13 0.14; H 2.52 -0.71 -0.11; H 1.59 -1.38 -1.49; C -1.57 -1.81 0.47; H -1.20 -2.57 1.15; C -2.44 -0.77 0.78; H -2.86 -0.57 1.77; C -2.72 0.01 -0.42; H -3.78 0.23 -0.63; C -1.95 -0.64 -1.49; H -1.97 -0.32 -2.53; C -1.29 -1.74 -0.97; H -0.68 -2.45 -1.52; Al -2.70 2.11 -0.29; Cl -4.72 2.58 0.19; Cl -1.40 2.75 1.26; Cl -2.12 2.74 -2.23"}, {"no_barrier": "On the potential the free products can fall together into an intermediate with both the old and the new bonds with no barrier. ωB97X-D3(BJ) single points at 23 places on that approach, from +4 to -225 kJ/mol over those molecules in their lowest spins, show none over 4 kJ/mol, though one between two of them wouldn't show, and that functional and basis tend to bind more than ωB97M-V does."}], "lowest_complexes_found": [{"what": "an intermediate with both the old and the new bonds", "enthalpy_over_the_free_reactants_at_298_K_kJ_mol": {"ωB97M-V": -88.1, "PW6B95-D3(BJ)": -93.5, "PBE0-D3(BJ)": -96.1, "r²SCAN-D4": -98.0, "range": "9.9 kJ/mol, 11% of their mean size", "signs": "agree"}, "entropy_at_298_K_J_mol_K": -197.0, "parting": ["Pt–C 2.60 Å, order 0.23; summed over that group's 5 donor atoms, 0.42", "Al–Cl 2.19 Å, order 0.92"], "forming": ["Pt–Cl 2.53 Å, order 0.28", "Al–C 2.00 Å, order 0.79; summed over that group's 5 donor atoms, 1.07"], "other_bonds_between_the_two": ["Pt–Cl 2.60 Å, order 0.26"], "charge_on_the_first_reactants_atoms_e": 0.17}, {"what": "the reactants' complex", "enthalpy_over_the_free_reactants_at_298_K_kJ_mol": {"ωB97M-V": -66.2, "PW6B95-D3(BJ)": -68.7, "PBE0-D3(BJ)": -71.8, "r²SCAN-D4": -71.6, "range": "5.6 kJ/mol, 8% of their mean size", "signs": "agree"}, "entropy_at_298_K_J_mol_K": -178.4, "parting": ["Pt–C 2.35 Å, order 0.25; summed over that group's 5 donor atoms, 1.13", "Al–Cl 2.10 Å, order 1.16"], "forming": ["Pt–Cl 5.28 Å, order 0.00", "Al–C 2.20 Å, order 0.42; summed over that group's 5 donor atoms, 0.52"], "charge_on_the_first_reactants_atoms_e": 0.35}]}], "rates": {"°C": [100, 200, 300, 400], "log10_rate_constant_cm3_per_molecule_and_s": {"ωB97M-V": [-22.0, -19.1, -17.1, -15.9], "PBE0-D3(BJ)": [-20.1, -17.6, -15.9, -15.0], "r²SCAN-D4": [-19.9, -17.4, -15.8, -14.8], "range": [2.1, 1.7, 1.3, 1.1]}, "ωB97M-V_log10_chance_per_collision": [-12.4, -9.5, -7.6, -6.4], "ωB97M-V_limited_at_300_°C_by": "the products' parting, so this is only a ceiling, and the need to line up can make the real rate far lower", "ωB97M-V_tunnelling_factor_at_the_highest_saddle": [1.0, 1.0, 1.0, 1.0]}, "doubts": ["Some of these results are doubtful; see the notes after them."], "notes_on_the_results": {"doubts": ["The singlet saddle didn't converge in PW6B95-D3(BJ).", "Its highest saddle lies below the free reactants in electronic energy, where transition-state theory overstates the rate. No barrier was sought on the way into the complex before it."]}, "run_times": ["search over shapes, conformers and spins, with the learned potential OrbMol-v2, 4 runs (4 to 23 atoms): 13 to 211 s each on 4 vCPUs (AMD EPYC, Intel Xeon).", "ωB97X-D3(BJ) relaxations and vibrations, and single points in four functionals, in PySCF, 3 runs (13 to 23 atoms): 458 to 1,538 s each on 8 vCPUs (AMD EPYC).", "ωB97X-D3(BJ) relaxations and vibrations, and single points in four functionals, in PySCF (4 atoms): 68 s on 4 vCPUs (AMD EPYC).", "search for a reaction's path, with the learned potential OrbMol-v2 (27 atoms): 1,571 s on 16 vCPUs (AMD EPYC).", "ωB97X-D3(BJ) saddle search and vibrations, and single points in four functionals, in PySCF (27 atoms): 15,021 s on 16 vCPUs (Intel Xeon).", "ωB97X-D3(BJ) single points along a path, in PySCF (27 atoms): 1,835 s on 16 vCPUs (Intel Xeon).", "ωB97X-D3(BJ) relaxation of a complex, its vibrations, and single points in four functionals, in PySCF, 2 runs (27 atoms): 4,452 to 5,482 s each on 16 vCPUs (AMD EPYC)."]}